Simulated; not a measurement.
{"material": "amorphous Si₆₉Al₁₇Ta₁₄ oxynitride with 33% N", "family": "silicate, aluminate and oxynitride glasses", "design": {"Al": 17, "Mg": 0, "Sr": 0, "La": 0, "Y": 0, "Sc": 0, "Ta": 14, "Ti": 0, "nitrogen": 33}, "nominal_atomic_percent": {"Si": 25.52, "Al": 6.29, "Ta": 5.18, "O": 42.22, "N": 20.8}, "method": "One small cell of this glass, which a learned potential quenched from the melt. r²SCAN in the DFT code relaxed the atoms without spin, in a cell whose volume the potential had set, and HSE06 was run on the result. A gap lies between a cell's highest filled and lowest empty levels at Γ, so tail and defect states count. The formation energy is from the elements' crystals and O₂ and N₂ molecules, with no correction. The quench is many orders of magnitude faster than any real melt's, and the glass has no hydrogen or pores, so a deposited film may be denser or lighter. This composition may crystallise, unmix or lose nitrogen when it is really melted.", "check_against_measurements": "None of these values has been checked against measurements.", "atoms_in_the_cell": {"Al": 5, "N": 17, "O": 34, "Si": 21, "Ta": 4}, "shows_crystalline_order": false, "formation_energy_ev_per_atom": -2.218, "r2scan_gap_ev": 2.995, "hse06_gap_ev": 3.952, "relaxation": {"converged": true, "steps": 8, "energy_change_ev": -0.205, "largest_force_left_ev_per_angstrom": 0.032}, "structure_from_the_learned_potential": {"cubic_cell_side_angstrom": 10.23, "positions_angstrom": {"Al": [[0.117, 3.649, 7.126], [7.337, 4.52, 6.016], [2.395, 7.073, 0.103], [6.655, 9.029, 6.893], [5.462, 1.366, 5.959]], "N": [[6.15, 8.178, 1.667], [2.115, 5.395, 9.542], [8.337, 6.127, 2.438], [3.805, 0.817, 9.933], [0.499, 2.059, 6.089], [5.506, 7.605, 6.507], [8.197, 6.244, 5.261], [0.19, 3.302, 8.915], [3.929, 3.41, 8.333], [1.864, 1.138, 8.526], [0.995, 10.201, 0.498], [2.19, 2.24, 3.349], [1.17, 3.207, 1.014], [4.261, 0.242, 2.329], [8.931, 8.868, 1.697], [9.595, 1.34, 3.298], [9.688, 8.695, 4.565]], "O": [[6.18, 1.603, 0.943], [4.461, 1.005, 7.35], [3.007, 7.539, 5.268], [5.049, 8.713, 4.142], [6.89, 10.197, 3.176], [5.432, 5.445, 1.473], [2.187, 9.884, 4.007], [6.704, 0.172, 5.88], [6.59, 2.87, 8.975], [6.027, 3.038, 6.408], [1.664, 4.443, 6.964], [4.668, 6.185, 3.945], [9.759, 5.366, 0.234], [9.63, 0.416, 8.042], [5.212, 6.981, 9.298], [1.035, 7.544, 1.071], [1.417, 9.713, 6.609], [8.5, 8.357, 6.941], [3.719, 5.916, 7.446], [8.649, 1.627, 0.164], [0.511, 7.11, 6.158], [4.28, 1.371, 4.725], [2.68, 8.534, 9.372], [3.77, 7.048, 1.327], [7.649, 3.885, 0.887], [2.87, 4.838, 2.515], [3.949, 2.813, 1.436], [8.73, 4.013, 6.846], [6.154, 5.129, 7.588], [7.322, 4.137, 4.263], [9.92, 4.349, 3.821], [7.43, 6.619, 0.28], [9.59, 8.446, 9.417], [7.174, 9.485, 8.555]], "Si": [[5.602, 3.552, 7.907], [3.245, 0.868, 3.635], [7.781, 7.599, 1.696], [8.742, 9.277, 8.349], [0.782, 0.838, 7.209], [8.465, 5.231, 3.904], [0.076, 8.744, 0.655], [5.521, 6.903, 0.658], [7.26, 2.486, 0.169], [0.8, 4.448, 10.034], [5.174, 6.502, 7.74], [2.534, 3.296, 2.052], [4.589, 1.361, 1.085], [2.404, 10.066, 9.72], [8.325, 5.324, 0.922], [5.531, 9.388, 2.767], [2.771, 4.77, 8.066], [9.216, 7.45, 5.716], [4.156, 5.803, 2.449], [4.616, 7.45, 5.022], [3.561, 1.697, 8.462]], "Ta": [[8.729, 9.923, 3.375], [0.407, 2.597, 4.195], [0.278, 1.808, 10.1], [1.439, 8.563, 5.184]]}}, "structure_relaxed_by_dft": {"cubic_cell_side_angstrom": 10.23, "positions_angstrom": {"Al": [[0.106, 3.634, 7.12], [7.36, 4.465, 5.978], [2.402, 7.095, 0.085], [6.624, 9.055, 6.924], [5.472, 1.367, 5.972]], "N": [[6.153, 8.164, 1.698], [2.097, 5.424, 9.522], [8.338, 6.1, 2.442], [3.771, 0.862, 9.943], [0.495, 2.042, 6.064], [5.493, 7.617, 6.516], [8.189, 6.2, 5.254], [0.214, 3.295, 8.921], [3.913, 3.437, 8.318], [1.86, 1.145, 8.498], [0.973, 10.22, 0.45], [2.202, 2.238, 3.349], [1.197, 3.272, 1.036], [4.289, 0.261, 2.341], [8.944, 8.852, 1.705], [9.631, 1.339, 3.226], [9.649, 8.709, 4.578]], "O": [[6.193, 1.584, 0.931], [4.513, 1.017, 7.402], [2.991, 7.536, 5.264], [5.004, 8.749, 4.156], [6.921, 10.151, 3.196], [5.454, 5.446, 1.485], [2.18, 9.878, 4.006], [6.712, 0.18, 5.908], [6.576, 2.864, 8.958], [6.03, 3.061, 6.396], [1.657, 4.424, 6.947], [4.706, 6.22, 3.942], [9.738, 5.372, 0.228], [9.615, 0.356, 7.964], [5.2, 6.994, 9.309], [1.042, 7.559, 1.065], [1.455, 9.689, 6.623], [8.443, 8.313, 6.947], [3.683, 5.961, 7.444], [8.661, 1.625, 0.143], [0.479, 7.117, 6.158], [4.253, 1.344, 4.771], [2.714, 8.551, 9.368], [3.788, 7.048, 1.324], [7.637, 3.874, 0.859], [2.902, 4.847, 2.543], [3.976, 2.833, 1.446], [8.719, 3.993, 6.864], [6.122, 5.147, 7.61], [7.369, 4.075, 4.239], [9.944, 4.305, 3.879], [7.428, 6.629, 0.288], [9.587, 8.423, 9.411], [7.167, 9.487, 8.578]], "Si": [[5.591, 3.567, 7.893], [3.249, 0.85, 3.658], [7.787, 7.585, 1.698], [8.73, 9.244, 8.331], [0.764, 0.814, 7.186], [8.481, 5.203, 3.906], [0.077, 8.753, 0.634], [5.51, 6.906, 0.67], [7.267, 2.471, 0.135], [0.788, 4.478, 10.033], [5.149, 6.513, 7.747], [2.568, 3.311, 2.077], [4.595, 1.37, 1.084], [2.392, 10.081, 9.698], [8.304, 5.312, 0.925], [5.536, 9.391, 2.785], [2.754, 4.783, 8.047], [9.175, 7.441, 5.712], [4.184, 5.812, 2.461], [4.595, 7.474, 5.03], [3.558, 1.727, 8.453]], "Ta": [[8.766, 9.939, 3.352], [0.428, 2.562, 4.191], [0.315, 1.86, 10.165], [1.412, 8.55, 5.191]]}}, "run_times": ["a learned potential's quench at 7 K/ps in LAMMPS, 4 melts to a run, 4 runs (400 to 403 atoms): 4,196 to 5,035 s each on 4 vCPUs (AMD EPYC).", "a learned potential's quench of 6 small cells in LAMMPS (81 atoms): 268 s on 4 vCPUs (AMD EPYC).", "r²SCAN relaxation, 6 runs (79 to 81 atoms): 25 to 74 s each on 16 vCPUs (AMD EPYC, Intel Xeon).", "r²SCAN single point, 6 runs (79 to 81 atoms): 6 to 22 s each on 16 vCPUs (AMD EPYC, Intel Xeon).", "HSE06 single point, 6 runs (79 to 81 atoms): 12 to 32 s each on 16 vCPUs (AMD EPYC, Intel Xeon)."]}